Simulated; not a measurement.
{"reaction": "TaH2F3 + AlH3 → TaH3F2 + AlH2F", "what": "Exchange of ligands in the gas: F on Ta changes places with H on the Al of AlH3.", "about": "One reaction of two uncharged molecules in the gas. The first is a precursor for atomic layer or chemical vapour deposition, a fragment of one or the product of its earlier exchanges, and the other a co-reactant, etchant, by-product or radical that it may meet. Such reactions run where doses overlap, and are only analogues of those on a surface. The reaction was listed by rule, so the same pair may react faster in another way, and its molecules may never have been made. Each is taken as a monomer, though some, such as BH3 and many of Al's, dimerise. Formulas show which atoms are joined, and no multiple bonds.", "method": {"program": "PySCF 2.15.1, in Gaussian basis sets with density fitting. Elements beyond Kr have scalar-relativistic core potentials, and lighter ones no relativity.", "search": "The learned potential OrbMol-v2 searched each molecule's shapes, conformers and spins. It sought the path from random guesses with the bonds half made, and by drawing the free molecules together, and followed each saddle down on both sides. Isomers of one complex are taken to interconvert freely.", "structures": "The lowest few forms of each molecule and the lowest path's saddles were relaxed in ωB97X-D3(BJ), in def2-TZVP with def2-SVP on C and H. So were that path's intermediates, and the reactants' complex and the deepest one where the potential binds them by over 34 kJ/mol, in one whole spin. That functional also gave the harmonic vibrations (by finite differences), the dipoles, the Mayer bond orders and the Hirshfeld charges, whose free atoms are spherical, spin-restricted Hartree–Fock ones.", "energies": "Single points on those structures in def2-TZVPD, with no counterpoise correction. ωB97M-V is the main method, and each molecule has the spin that is lowest in it. Open shells are unrestricted, and so is a singlet saddle, pair's complex or molecule with a partly filled d shell, where ωB97X-D3(BJ) finds that lower. Those states were tested for stability only in that functional, from which the others start. The d⁰ molecules of Cr, Ru and Os were tested too, unless a doubt says otherwise, but are taken as open shells only where all four functionals prefer that by 8 kJ/mol or more, since exact exchange favours it. Other singlet molecules are restricted and untested. r²SCAN has no exact exchange, and usually puts barriers too low. Spin–orbit coupling is left out, but for the levels of free O, OH and halogen atoms, which are from separate first-order PBE0 runs in our DFT code.", "CCSD(T)": "On restricted Hartree–Fock orbitals with a frozen core, in def2-TZVPP, plus MP2's change on going to def2-QZVPP. It isn't extrapolated to a complete basis. Transition metals' outer s and p shells, and the d shells of Ga to Br and In to I, are correlated in these valence bases with no counterpoise correction, which overbinds their saddles and complexes (by up to 26 kJ/mol, or 39%, in a few tests in MP2).", "thermal_terms": "Ideal gases at 1 bar, of rigid rotors with unscaled harmonic vibrations, each in one conformer. The entropy of modes under about 100 cm⁻¹ is damped by Grimme's formula. All the methods share these terms.", "rates": "Transition-state theory from the free reactants over each saddle, with Eckart's tunnelling. That is in series with their meeting, as hard spheres 5 Å across, and with the products' parting, by detailed balance with such a meeting (or for a single product, with its falling apart at kT/h). They're forward rates, in the limit of high pressure, with any complex in a steady state. An error of 10 kJ/mol changes one eightfold at 300 °C. The shared entropies' error can be tenfold too, and isn't in the spread."}, "known_errors": ["Against measurements on small molecules, ωB97M-V missed three of our five marks. Its reaction enthalpies are off by 7 kJ/mol on average (8%) in 27 cases with no transition metal, which passed, and by 20 (24%) in 14 with one, which missed. Its 16 rates of abstraction are off threefold on average, which passed. Its 12 other rates are off twentyfold, and their changes between like cases by 106%, which missed. The worst are its only two of transition metals: Ti(NMe2)4 with NH3 is ten million times too slow, for no known reason, and Fe(CO)4 with H2, which changes spin, 20,000 times too fast. Its 20 activation energies are off by 7 kJ/mol (42%), which missed. In that order CCSD(T), which lacks that Ti case, is off by 6%, 16%, elevenfold, eightfold and 21%. Four more cases have no calculated rate. Nearly all the rates are of silanes and germanes, and none is of Mo, W, Ru, Rh or Ir, nor of an exchange between centres, a silylation, an addition to an oxo or a transfer of O.", "In 47 random cases with a rate, most of them small, a separate search from other random starts gave one over ten times higher in 1 (2%), by 300,000 times, and over ten times lower in 2.", "DFT refines only the potential's lowest saddle for a stage, unless that fails. "], "molecules": {"TaH2F3": {"spin": "singlet", "reacting_bonds": ["Ta–F 1.87 Å, order 1.06"], "charges_e": ["Ta +0.84"], "dipole_D": 0.05, "symmetry_number": 2}, "AlH3": {"spin": "singlet", "reacting_bonds": ["Al–H 1.59 Å, order 0.95"], "charges_e": ["Al +0.49"], "dipole_D": 0.0, "symmetry_number": 6}, "TaH3F2": {"spin": "singlet", "reacting_bonds": ["Ta–H 1.73 Å, order 0.96"], "charges_e": ["Ta +0.73"], "dipole_D": 1.31, "symmetry_number": 2}, "AlH2F": {"spin": "singlet", "reacting_bonds": ["Al–F 1.66 Å, order 1.08"], "charges_e": ["Al +0.61"], "dipole_D": 1.37, "symmetry_number": 2}}, "reaction_enthalpy_at_298_K_kJ_mol": {"ωB97M-V": -20.0, "PW6B95-D3(BJ)": -17.7, "PBE0-D3(BJ)": -19.2, "r²SCAN-D4": -9.1, "CCSD(T)": -27.2, "range": "18.1 kJ/mol, 97% of their mean size", "signs": "agree"}, "of_which_zero_point_kJ_mol": 2.9, "reaction_entropy_at_298_K_J_mol_K": 14.7, "ωB97M-V_reaction_free_energy_at_1_bar_kJ_mol": {"100 °C": -25.6, "200 °C": -27.1, "300 °C": -28.7, "400 °C": -30.2}, "paths": [{"whole_spin": "singlet", "tries": 64, "path": "The lowest found. A lower one may exist.", "stages": [{"no_barrier": "On the potential the free reactants can fall together into the products' complex with no barrier. ωB97X-D3(BJ) single points at 14 places on that approach, from +1 to -172 kJ/mol over those molecules in their lowest spins, show none over 4 kJ/mol, though one between two of them wouldn't show, and that functional and basis tend to bind more than ωB97M-V does."}], "lowest_complexes_found": [{"what": "the products' complex", "enthalpy_over_the_free_reactants_at_298_K_kJ_mol": {"ωB97M-V": -146.8, "PW6B95-D3(BJ)": -154.0, "PBE0-D3(BJ)": -153.5, "r²SCAN-D4": -146.4, "range": "7.6 kJ/mol, 5% of their mean size", "signs": "agree"}, "entropy_at_298_K_J_mol_K": -141.5, "parting": ["Ta–F 3.86 Å, order 0.00", "Al–H 2.50 Å, order 0.04"], "forming": ["Ta–H 1.75 Å, order 0.95", "Al–F 1.66 Å, order 1.07"], "other_bonds_between_the_two": ["Ta–Al 2.78 Å, order 0.47", "Ta–H 1.91 Å, order 0.49", "H–Al 1.69 Å, order 0.44"], "charge_on_the_first_reactants_atoms_e": -0.15}, {"what": "the reactants' complex", "enthalpy_over_the_free_reactants_at_298_K_kJ_mol": {"ωB97M-V": -132.3, "PW6B95-D3(BJ)": -138.8, "PBE0-D3(BJ)": -141.1, "r²SCAN-D4": -143.2, "range": "10.9 kJ/mol, 8% of their mean size", "signs": "agree"}, "entropy_at_298_K_J_mol_K": -145.9, "parting": ["Ta–F 1.87 Å, order 1.07", "Al–H 1.75 Å, order 0.37"], "forming": ["Ta–H 1.87 Å, order 0.56", "Al–F 3.27 Å, order 0.00"], "other_bonds_between_the_two": ["Ta–Al 2.88 Å, order 0.35", "H–Al 1.71 Å, order 0.42"], "charge_on_the_first_reactants_atoms_e": -0.02}]}], "rates": {"no_saddle": "The methods enter only by the reaction's free energy, so their agreement says nothing of the rate's error.", "°C": [100, 200, 300, 400], "log10_rate_constant_cm3_per_molecule_and_s": {"ωB97M-V": [-9.4, -9.3, -9.3, -9.2], "PW6B95-D3(BJ)": [-9.4, -9.3, -9.3, -9.2], "PBE0-D3(BJ)": [-9.4, -9.3, -9.3, -9.2], "r²SCAN-D4": [-9.4, -9.3, -9.3, -9.3], "CCSD(T)": [-9.4, -9.3, -9.3, -9.2], "range": [0.0, 0.0, 0.0, 0.1]}, "ωB97M-V_log10_chance_per_collision": [0.0, 0.0, 0.0, 0.0], "ωB97M-V_limited_at_300_°C_by": "the reactants' meeting, so this is only a ceiling, and the need to line up can make the real rate far lower"}, "doubts": ["Some of these results are doubtful; see the notes after them."], "notes_on_the_results": {"doubts": ["At 100 °C and 1 bar a complex's free energy in ωB97M-V is 68 kJ/mol under both the free reactants' and the products'. So once collisions have cooled it the pair can be held there, and the products may come far more slowly than this rate, which counts only free reactants."]}, "run_times": ["search over shapes, conformers and spins, with the learned potential OrbMol-v2, 4 runs (4 to 6 atoms): 10 to 28 s each on 4 vCPUs (AMD EPYC, Intel Xeon).", "ωB97X-D3(BJ) relaxations and vibrations, and single points in four functionals, in PySCF, 3 runs (6 atoms): 88 to 149 s each on 8 vCPUs (AMD EPYC, Intel Xeon).", "search for forms with the ligands in other places, with the learned potential OrbMol-v2, 2 runs (6 atoms): 28 to 34 s each on 4 vCPUs (AMD EPYC).", "ωB97X-D3(BJ) relaxations and vibrations, and single points in four functionals, in PySCF, 3 runs (4 to 6 atoms): 15 to 95 s each on 4 vCPUs (AMD EPYC, Intel Xeon).", "search for a reaction's path, with the learned potential OrbMol-v2 (10 atoms): 114 s on 16 vCPUs (Intel Xeon).", "ωB97X-D3(BJ) single points along a path, in PySCF (10 atoms): 126 s on 8 vCPUs (AMD EPYC).", "ωB97X-D3(BJ) relaxation of a complex, its vibrations, and single points in four functionals, in PySCF, 2 runs (10 atoms): 324 to 384 s each on 8 vCPUs (AMD EPYC).", "CCSD(T) in a triple-zeta basis, and MP2 in that and a quadruple-zeta one, in PySCF (6 atoms): 214 s on 8 vCPUs (Intel Xeon).", "CCSD(T) in a triple-zeta basis, and MP2 in that and a quadruple-zeta one, in PySCF, 3 runs (4 to 6 atoms): 7 to 155 s each on 4 vCPUs (AMD EPYC)."]}